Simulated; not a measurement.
{"property": "how strain changes a point defect's energies", "host": "4H-SiC", "formula": "SiC", "defect": "vanadium on a site of Si paired with a vacancy of C", "symbol": "V_Si–v_C", "method": "Plane-wave PAW DFT, in a supercell of 400 sites with one k-point at Γ, Gaussian smearing of 0.01 eV and no symmetry, at 0 K and without vibrations, dispersion or spin–orbit coupling. Each charge starts from its own lowest site, structure and spin, which a search of many sites, rebonded shapes and random moves had found in r²SCAN and HSE06, without strain and with an older build. HSE06 relaxed the atoms to 0.005 eV/Å without strain, and to 0.01 at each strain of the series. DD-r²SCAN, r²SCAN and HSEsol each moved the atoms again, without strain. Each method has its own lattice and elastic constants, and its cutoff's middle is 390 eV in HSE06, 450 eV in DD-r²SCAN, 450 eV in r²SCAN and 570 eV in HSEsol. DD-r²SCAN is a dielectric-dependent global hybrid on r²SCAN, whose 15.1% of exact exchange is the inverse of r²SCAN's optical permittivity. G₀W₀ gives only the slope of the host's gap, on r²SCAN's orbitals and lattice and among 6×6×2 k-points. Each relaxed cell was searched for lower electronic states, with an open shell's net spin held. A strained one starts from the unstrained structure and magnetic order, so another form may come lower under strain. Dipoles come from the stress less the perfect supercell's, averaged over the defect's own symmetry. Charged formation energies have Kumagai and Oba's correction, with r²SCAN's static permittivity and its slope in the strain. Their dipoles take the band edge's own slope, in place of the program's estimated offset.", "known_error": "Against measurements, and as a share of their mean size, HSE06 missed the volumes of 12 dopants in Si, Ge, GaAs and diamond by 20% on average, the pressure shifts of 16 levels in Si, Ge, GaAs and InP by 19%, and the traceless dipoles of 6 defects in Si and diamond by 26%, with every clear sign right. Most of those levels' shifts are largely the band's own. No other host was checked, and so no oxide or nitride.", "definitions": "Strain and stress are positive in tension. The conventional cell's a lies along x and its b in the plane of x and y, and tensors are listed as xx, yy, zz, yz, xz and xy. The elastic dipole is minus the formation energy's slope in the strain, with the atoms' chemical potentials fixed. The relaxation volume is that energy's slope in the pressure, where 1 Å³ is 6.24 meV/GPa. It's the crystal's change of volume at a fixed number of sites. An atom's listed neighbours are only its nearest, and may leave out bonds that are over about a tenth longer. So these volumes and the series leave out the new site that a vacancy's atom may take elsewhere, which its formation volume and enthalpy would include. A charged defect's values depend on where its electrons go, and have the Fermi level tied to the valence band's top unless they name the conduction band. Where a strain splits either edge, dipoles and slopes take its mean, while the series takes the highest valence state and the lowest conduction one. Under biaxial strain the crystal is a film on the named plane with a free face, and under uniaxial stress a bar along the named direction with free sides, both by linear elasticity. Slopes are for the printed orientation under each equivalent plane or direction. The series takes at each sign the one that lowers the energy most, as if the defect could turn. Each charge is oriented and turned by itself, so the difference of two charges' printed slopes needn't be a level's. The values hold only for the printed form and its copies under the host's symmetry. Any form on an unlike site or along an unlike bond (basal instead of along c, or the reverse) wasn't strained, though it can lie close in energy and have slopes of the other sign.", "notes": ["At the charge 0: Another spin lay close in the search, so the spin is uncertain.", "By the search it can also take the charge -2 and +2, at which it wasn't strained.", "DD-r²SCAN has no value for the charge -1, since its spin was shared out differently.", "At a volume change of -1.5% in HSE06, the charge -1 may have changed its form, as its spin moved."], "host_crystal": {"space_group": "P6_3mc", "a_b_c_Å": {"HSE06": [3.073, 3.073, 10.056], "DD-r²SCAN": [3.069, 3.069, 10.048], "r²SCAN": [3.078, 3.078, 10.077], "HSEsol": [3.062, 3.062, 10.021]}, "volume_per_atom_Å3": {"HSE06": 10.28, "DD-r²SCAN": 10.25, "r²SCAN": 10.33, "HSEsol": 10.17}, "bulk_modulus_GPa": {"HSE06": 233, "DD-r²SCAN": 235, "r²SCAN": 227, "HSEsol": 238}, "elastic_constants_in_HSE06_GPa": {"C11": 528, "C12": 115, "C13": 58, "C33": 577, "C44": 171, "C66": 207}, "band_gap_eV": {"HSE06": 3.15, "DD-r²SCAN": 3.51, "r²SCAN": 2.61, "HSEsol": 3.09}, "gap_under_pressure_meV_per_GPa": {"HSE06": 2.4, "DD-r²SCAN": 3.0, "r²SCAN": 2.2, "HSEsol": 2.3, "G₀W₀": 4.4}, "dipole_to_add_per_unit_charge_for_the_conduction_band_in_HSE06_eV": [-2.6, -2.6, 6.7, 0.0, 0.0, 0.0]}, "states": [{"charge": 1, "net_spin_μB": 2, "structure_in_HSE06": {"point_group_within_0.04_Å": "3m", "in_words": "One V has 3 C at 2.01 Å, and lies 0.25 Å from a site of Si, which in the perfect crystal has 4 neighbours at a mean 1.89 Å. A site of C, which in the perfect crystal has 4 neighbours at a mean 1.88 Å, is empty, with 1 V at 1.64 Å and 3 Si at 1.96 Å from its middle. The largest moments, in μB, are 1.64 on V.", "nearest_atoms_Å": ["V 0.00 0.00 -0.82", "Si 1.60 0.93 1.46", "Si -1.60 0.93 1.46", "Si 0.00 -1.85 1.46", "C 1.57 0.91 -1.69", "C 0.00 -1.81 -1.69", "C -1.57 0.91 -1.69"]}, "Bader_charges_and_volumes_in_HSE06": "V +1.41 e and 10.6 Å³; the perfect host's C -2.87 e and 16.3 Å³; the perfect host's Si +2.87 e and 4.3 Å³", "elastic_dipole_eV": {"HSE06": [2.7, 2.7, -4.2, 0.0, 0.0, 0.0], "DD-r²SCAN": [3.1, 3.1, -4.5, 0.0, 0.0, 0.0], "r²SCAN": [3.0, 3.0, -6.2, 0.0, 0.0, 0.0], "HSEsol": [2.1, 2.1, -5.0, 0.0, 0.0, 0.0]}, "relaxation_volume_Å3": {"HSE06": 0.3, "DD-r²SCAN": 0.4, "r²SCAN": -0.1, "HSEsol": -0.2}, "relaxation_volume_with_the_Fermi_level_at_the_conduction_band_Å3": {"HSE06": 0.7, "DD-r²SCAN": 0.8, "r²SCAN": 0.3, "HSEsol": 0.2}, "slopes_of_the_formation_energy": {"meV_per_%_of_biaxial_strain": {"(0 0 1)": {"HSE06": -63, "DD-r²SCAN": -70, "r²SCAN": -71, "HSEsol": -52}}, "meV_per_%_of_strain_under_uniaxial_stress": {"[1 0 0], [1 1 0], [0 1 0]": {"HSE06": -25, "DD-r²SCAN": -28, "r²SCAN": -28, "HSEsol": -20}}}}, {"charge": 0, "net_spin_μB": 1, "structure_in_HSE06": {"point_group_within_0.04_Å": "m", "in_words": "One V has 3 C at 2.04 to 2.05 Å and 3 Si at 2.72 to 2.78 Å, and lies 0.37 Å from a site of Si, which in the perfect crystal has 4 neighbours at a mean 1.89 Å. A site of C, which in the perfect crystal has 4 neighbours at a mean 1.88 Å, is empty, with 1 V at 1.52 Å and 3 Si at 1.88 Å from its middle. The largest moments, in μB, are 1.19 on V and -0.14 on Si.", "nearest_atoms_Å": ["V 0.01 0.01 -0.76", "Si 1.55 0.90 1.29", "Si -1.59 0.83 1.36", "Si -0.07 -1.79 1.36", "C 1.57 0.91 -1.72", "C -1.57 0.89 -1.72", "C -0.01 -1.80 -1.72"]}, "Bader_charges_and_volumes_in_HSE06": "V +1.37 e and 10.3 Å³", "elastic_dipole_eV": {"HSE06": [5.8, 0.2, -9.4, -0.6, -1.1, 4.8], "DD-r²SCAN": [6.3, 0.8, -9.0, -0.5, -0.9, 4.8], "r²SCAN": [5.7, 1.0, -10.6, -0.6, -1.0, 4.1], "HSEsol": [5.1, -0.5, -10.5, -0.6, -1.1, 4.8]}, "relaxation_volume_Å3": {"HSE06": -0.8, "DD-r²SCAN": -0.5, "r²SCAN": -1.0, "HSEsol": -1.4}, "slopes_of_the_formation_energy": {"meV_per_%_of_biaxial_strain": {"(0 0 1)": {"HSE06": -79, "DD-r²SCAN": -87, "r²SCAN": -86, "HSEsol": -68}}, "meV_per_%_of_strain_under_uniaxial_stress": {"[1 0 0], [1 1 0]": {"HSE06": -65, "DD-r²SCAN": -68, "r²SCAN": -63, "HSEsol": -61}, "[0 1 0]": {"HSE06": 37, "DD-r²SCAN": 31, "r²SCAN": 23, "HSEsol": 41}}}}, {"charge": -1, "net_spin_μB": 0, "structure_in_HSE06": {"point_group_within_0.1_Å": "3m", "in_words": "One V has 3 C at 2.08 Å and 3 Si at 2.58 Å, and lies 0.50 Å from a site of Si, which in the perfect crystal has 4 neighbours at a mean 1.89 Å. A site of C, which in the perfect crystal has 4 neighbours at a mean 1.88 Å, is empty, with 1 V at 1.40 Å and 3 Si at 1.82 Å from its middle. The largest moments, in μB, are 0.28 on V.", "nearest_atoms_Å": ["V 0.00 0.00 -0.70", "Si 0.00 1.75 1.20", "Si -1.51 -0.87 1.20", "Si 1.51 -0.87 1.20", "C 1.56 -0.90 -1.75", "C 0.00 1.80 -1.75", "C -1.56 -0.90 -1.75"]}, "Bader_charges_and_volumes_in_HSE06": "V +1.29 e and 10.0 Å³", "elastic_dipole_eV": {"HSE06": [4.6, 4.6, -14.8, 0.0, 0.0, 0.0], "r²SCAN": [4.9, 4.9, -14.1, 0.0, 0.0, 0.0], "HSEsol": [3.9, 3.9, -15.6, 0.0, 0.0, 0.0]}, "relaxation_volume_Å3": {"HSE06": -1.3, "r²SCAN": -1.1, "HSEsol": -1.8}, "relaxation_volume_with_the_Fermi_level_at_the_conduction_band_Å3": {"HSE06": -1.7, "r²SCAN": -1.4, "HSEsol": -2.1}, "slopes_of_the_formation_energy": {"meV_per_%_of_biaxial_strain": {"(0 0 1)": {"HSE06": -122, "r²SCAN": -123, "HSEsol": -111}}, "meV_per_%_of_strain_under_uniaxial_stress": {"[1 0 0], [1 1 0], [0 1 0]": {"HSE06": -48, "r²SCAN": -49, "HSEsol": -44}}}}], "levels": [{"transition": "(+1/0)", "above_the_valence_band_eV": {"HSE06": 1.54, "DD-r²SCAN": 1.67, "r²SCAN": 1.13, "HSEsol": 1.51}, "growth_of_its_distance_from_the_valence_band_meV_per_GPa": {"HSE06": -7, "DD-r²SCAN": -5, "r²SCAN": -5, "HSEsol": -7}, "growth_of_its_distance_from_the_conduction_band_meV_per_GPa": {"HSE06": 9, "DD-r²SCAN": 8, "r²SCAN": 8, "HSEsol": 10}}, {"transition": "(0/-1)", "above_the_valence_band_eV": {"HSE06": 1.75, "r²SCAN": 1.34, "HSEsol": 1.7}, "growth_of_its_distance_from_the_valence_band_meV_per_GPa": {"HSE06": -3, "r²SCAN": -1, "HSEsol": -3}, "growth_of_its_distance_from_the_conduction_band_meV_per_GPa": {"HSE06": 6, "r²SCAN": 3, "HSEsol": 5}}], "agreement_of_the_methods": "Each of the defect's volumes and slopes has 3 to 4 methods. Of the 14 that aren't close to zero, they agree on every sign, and their range is a median 27% of the largest size. They agree on the order of the charges' volumes.", "series_in_HSE06": {"hydrostatic_pressure": {"volume_change_%": [-1.5, 0.0, 1.5], "pressure_GPa": [3.6, 0.0, -3.38], "band_gap_eV": [3.154, 3.146, 3.137], "charge_+1": {"change_in_formation_energy_meV": [0, 0, -13], "the_same_at_the_conduction_band_meV": [8, 0, -22], "mean_distance_from_V_to_its_3_nearest_C_Å": [2.001, 2.011, 2.02], "mean_distance_from_an_empty_site_of_C_to_its_neighbours_Å": [1.859, 1.881, 1.903]}, "charge_0": {"change_in_formation_energy_meV": [-24, 0, 12], "mean_distance_from_V_to_its_3_nearest_C_Å": [2.033, 2.044, 2.054], "mean_distance_from_an_empty_site_of_C_to_its_neighbours_Å": [1.774, 1.792, 1.811]}, "charge_-1": {"change_in_formation_energy_meV": [-35, 0, 24], "mean_distance_from_V_to_its_3_nearest_C_Å": [2.072, 2.085, 2.098], "mean_distance_from_an_empty_site_of_C_to_its_neighbours_Å": [1.697, 1.713, 1.728]}, "(+1/0)_above_the_valence_band_eV": [1.512, 1.535, 1.56], "(0/-1)_above_the_valence_band_eV": [1.743, 1.754, 1.766]}, "biaxial_strain_on_(0 0 1)": {"strain_%": [-2.0, -1.0, 0.0, 1.0, 2.0], "stress_GPa": [-13.71, -6.58, 0.0, 6.06, 11.62], "volume_change_per_unit_strain": 1.8, "band_gap_eV": [2.986, 3.073, 3.146, 3.145, 3.042], "rise_of_the_valence_top_beyond_its_mean_slope_meV": [14, 3, 0, 62, 158], "charge_+1": {"change_in_formation_energy_meV": [50, 45, 0, -23, -51], "the_same_at_the_conduction_band_meV": [-109, -28, 0, -24, -155], "mean_distance_from_V_to_its_3_nearest_C_Å": [1.985, 1.997, 2.011, 2.025, 2.04], "mean_distance_from_an_empty_site_of_C_to_its_neighbours_Å": [1.826, 1.853, 1.881, 1.909, 1.937]}, "charge_0": {"change_in_formation_energy_meV": [83, 61, 0, -96, -223], "mean_distance_from_V_to_its_3_nearest_C_Å": [2.015, 2.029, 2.044, 2.059, 2.075], "mean_distance_from_an_empty_site_of_C_to_its_neighbours_Å": [1.746, 1.769, 1.792, 1.816, 1.84]}, "charge_-1": {"change_in_formation_energy_meV": [174, 105, 0, -195, -446], "mean_distance_from_V_to_its_3_nearest_C_Å": [2.054, 2.069, 2.085, 2.101, 2.119], "mean_distance_from_an_empty_site_of_C_to_its_neighbours_Å": [1.674, 1.693, 1.713, 1.732, 1.753]}, "(+1/0)_above_the_valence_band_eV": [1.568, 1.551, 1.535, 1.462, 1.364], "(0/-1)_above_the_valence_band_eV": [1.845, 1.798, 1.754, 1.655, 1.531]}, "uniaxial_stress_along_[1 0 0]_unless_another_is_named": {"strain_%": [-1.0, 0.0, 1.0], "stress_GPa": [-5.12, 0.0, 4.87], "volume_change_per_unit_strain": 0.71, "band_gap_eV": [3.04, 3.146, 3.068], "rise_of_the_valence_top_beyond_its_mean_slope_meV": [55, 0, 50], "charge_+1": {"change_in_formation_energy_meV": [66, 0, 12], "the_same_at_the_conduction_band_meV": [-40, 0, -66], "mean_distance_from_V_to_its_3_nearest_C_Å": [2.005, 2.011, 2.016], "mean_distance_from_an_empty_site_of_C_to_its_neighbours_Å": [1.869, 1.881, 1.892]}, "charge_0": {"direction": ["[0 1 0]", null, "[1 0 0]"], "change_in_formation_energy_meV": [-52, 0, -89], "mean_distance_from_V_to_its_3_nearest_C_Å": [2.036, 2.044, 2.049], "mean_distance_from_an_empty_site_of_C_to_its_neighbours_Å": [1.783, 1.792, 1.801]}, "charge_-1": {"change_in_formation_energy_meV": [-20, 0, -109], "mean_distance_from_V_to_its_3_nearest_C_Å": [2.078, 2.085, 2.091], "mean_distance_from_an_empty_site_of_C_to_its_neighbours_Å": [1.704, 1.713, 1.72]}, "(+1/0)_above_the_valence_band_eV": [1.417, 1.535, 1.435], "(0/-1)_above_the_valence_band_eV": [1.786, 1.754, 1.734]}}, "run_times": ["HSE06 relaxation and search for lower states of the perfect supercell, in the DFT code (400 atoms): 36 s on one H200.", "HSE06 relaxation and search for lower states, in the DFT code, 3 runs (399 atoms): 38 to 76 s each on one H100.", "HSE06 relaxations and searches for lower states under strain of the perfect supercell, in the DFT code, 4 runs (400 atoms): 63 to 113 s each on one H200.", "HSE06 relaxations and searches for lower states under strain, in the DFT code, 3 runs (399 atoms): 267 to 458 s each on one H100.", "DD-r²SCAN relaxation and search for lower states of the perfect supercell, in the DFT code (400 atoms): 45 s on one H100.", "DD-r²SCAN relaxation and search for lower states, in the DFT code, 3 runs (399 atoms): 52 to 78 s each on one H100.", "r²SCAN relaxation and search for lower states of the perfect supercell, in the DFT code (400 atoms): 122 s on 16 vCPUs (AMD EPYC).", "r²SCAN relaxation and search for lower states, in the DFT code, 3 runs (399 atoms): 332 to 394 s each on 16 vCPUs (AMD EPYC 9755).", "HSEsol relaxation and search for lower states of the perfect supercell, in the DFT code (400 atoms): 53 s on one H100.", "HSEsol relaxation and search for lower states, in the DFT code, 3 runs (399 atoms): 64 to 96 s each on one H100."]}